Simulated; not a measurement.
{"series": "Core-level shifts of the host's atoms around native defects in zinc-blende CdTe", "what_changes": "the defect, its site and its charge", "about": "These values are gathered from the members' own records, and the series may have further members that aren't given here. A pair of members is compared in the methods that have both. The methods disagree on it if two put it in opposite orders, each by more than any stated margin, and it's otherwise too close to tell if one is within that margin. Signs are counted likewise. A percentage is null where the mean size is within the margin. Agreement between methods doesn't show that they're right.", "quantities": [{"quantity": "the Cd 3d shift of the defect's own Cd, or else of the one whose bonds it changes most, or if our count of bonds finds none, of the one within 5.5 Å that has the largest initial-state shift, against its own site in the perfect crystal (or, if it's on none, the mean of the sites), in eV", "methods_and_checks": ["Each is a ΔSCF shift in VASP, with a whole core hole, on r²SCAN's structure in a cell of 216 sites, and is positive for a higher binding energy. A small v is a vacancy. This method missed its lab check: r²SCAN's shifts of hosts' atoms were a mean 56% off those measured for the same bonds at surfaces, at interfaces and in films, mostly too large at charged defects and too small at neutral ones, and its shifts of guests were 89% off. That of Si–H in silicon had the wrong sign, and no metal's line was checked."], "members": [{"member": "Cd_Te(+2)", "note": "The Cd is part of the defect itself, on no site of Cd's own or sharing one, and has 4 Cd at 3.32 to 3.44 Å.", "r²SCAN": 1.25, "HSE06": 1.35, "PBEsol": 1.03}, {"member": "Cd_Te(0)", "note": "The Cd is part of the defect itself, on no site of Cd's own or sharing one, and has 4 Cd at 2.83 to 2.90 Å.", "r²SCAN": 0.16, "HSE06": 0.21, "PBEsol": 0.1}, {"member": "Te_Cd(+2)", "note": "The Cd is on or near a site of its own, 4.7 Å from the nearest part of the defect, and has 4 Te at 2.81 to 2.94 Å. It was chosen for its initial-state shift.", "r²SCAN": 0.54, "HSE06": 0.57, "PBEsol": 0.51}, {"member": "Te_Cd(0)", "note": "The Cd is on or near a site of its own, 4.6 Å from the nearest part of the defect, and has 4 Te at 2.76 to 2.88 Å. It was chosen for its initial-state shift.", "r²SCAN": -0.2, "HSE06": -0.2, "PBEsol": -0.17}, {"member": "Te_i(+2)", "note": "The Cd is on or near a site of its own, 3.2 Å from the nearest part of the defect, and has 4 Te at 2.74 to 3.20 Å. In the search for starts, the same atoms had a lower state as another defect, so this one is metastable.", "r²SCAN": 0.94, "HSE06": 0.99, "PBEsol": 0.84}, {"member": "Te_i(0)", "note": "The Cd is on or near a site of its own, 2.9 Å from the nearest part of the defect, and has 5 Te at 2.80 to 3.56 Å. It was chosen for its initial-state shift.", "r²SCAN": -0.09, "HSE06": -0.09, "PBEsol": -0.1}, {"member": "v_Cd(-2)", "note": "The Cd is on or near a site of its own, 4.5 Å from the nearest part of the defect, and has 4 Te at 2.78 to 2.88 Å. It was chosen for its initial-state shift.", "r²SCAN": -0.61, "HSE06": -0.62, "PBEsol": -0.56}, {"member": "v_Cd–v_Cd(-2)", "note": "The Cd is on or near a site of its own, 5.1 Å from the nearest part of the defect, and has 3 Te at 2.76 to 2.79 Å. Another Cd's initial-state shift in r²SCAN is the other way, -0.82 eV against this one's +0.11.", "r²SCAN": 0.17, "HSE06": 0.2, "PBEsol": 0.13}, {"member": "v_Cd–v_Te(+2)", "note": "The Cd is on or near a site of its own, 3.5 Å from the nearest part of the defect, and has 3 Te at 2.74 to 2.78 Å.", "r²SCAN": 0.94, "HSE06": 0.98, "PBEsol": 0.88}, {"member": "v_Cd–v_Te(0)", "note": "The Cd is on or near a site of its own, 3.5 Å from the nearest part of the defect, and has 3 Te at 2.76 to 2.78 Å.", "r²SCAN": 0.53, "HSE06": 0.56, "PBEsol": 0.48}, {"member": "v_Te(+2)", "note": "The Cd is on or near a site of its own, 3.6 Å from the nearest part of the defect, and has 3 Te at 2.76 Å.", "r²SCAN": 0.95, "HSE06": 0.98, "PBEsol": 0.89}, {"member": "v_Te(0)", "note": "The Cd is on or near a site of its own, 2.0 Å from the nearest part of the defect, and has 1 Cd at 2.82 Å and 3 Te at 2.99 to 3.14 Å. Another Cd shifts the other way, by +0.46 eV in r²SCAN.", "r²SCAN": -0.27, "HSE06": -0.27, "PBEsol": -0.26}, {"member": "v_Te–v_Te(+2)", "note": "The Cd is part of the defect itself, on no site of Cd's own or sharing one, and has 1 Cd at 2.76 Å and 2 Te at 3.01 Å.", "r²SCAN": 0.28, "HSE06": 0.28, "PBEsol": 0.25}, {"member": "v_Te–v_Te(0)", "note": "The Cd is part of the defect itself, on no site of Cd's own or sharing one, and has 1 Cd at 2.75 Å and 2 Te at 2.99 Å. Another Cd shifts the other way, by +0.42 eV in r²SCAN.", "r²SCAN": -0.11, "HSE06": -0.11, "PBEsol": -0.12}], "agreement": {"margin": 0.1, "all methods": {"on_each_member's_sign": {"agree": 12, "disagree": 0, "too_close_to_tell": 2}, "on_each_pair's_order": {"agree": 80, "disagree": 0, "too_close_to_tell": 11}}, "HSE06 against r²SCAN": {"on_each_member's_sign": {"agree": 13, "disagree": 0, "too_close_to_tell": 1}, "on_each_pair's_order": {"agree": 81, "disagree": 0, "too_close_to_tell": 10}, "mean_difference": 0.025, "mean_absolute_difference_as_percent_of_the_mean_size": 5.3, "mean_absolute_difference_in_changes_between_members_as_percent_of_their_mean_size": 5.0}, "PBEsol against r²SCAN": {"on_each_member's_sign": {"agree": 12, "disagree": 0, "too_close_to_tell": 2}, "on_each_pair's_order": {"agree": 82, "disagree": 0, "too_close_to_tell": 9}, "mean_difference": -0.0414, "mean_absolute_difference_as_percent_of_the_mean_size": 10.8, "mean_absolute_difference_in_changes_between_members_as_percent_of_their_mean_size": 10.5}}}, {"quantity": "the Te 3d shift of the defect's own Te, or else of the one whose bonds it changes most, or if our count of bonds finds none, of the one within 5.5 Å that has the largest initial-state shift, against its own site in the perfect crystal (or, if it's on none, the mean of the sites), in eV", "methods_and_checks": ["Each is a ΔSCF shift in VASP, with a whole core hole, on r²SCAN's structure in a cell of 216 sites, and is positive for a higher binding energy. A small v is a vacancy. This method missed its lab check: r²SCAN's shifts of hosts' atoms were a mean 56% off those measured for the same bonds at surfaces, at interfaces and in films, mostly too large at charged defects and too small at neutral ones, and its shifts of guests were 89% off. That of Si–H in silicon had the wrong sign, and no metal's line was checked."], "members": [{"member": "Cd_Te(+2)", "note": "The Te is on or near a site of its own, 4.7 Å from the nearest part of the defect, and has 4 Cd at 2.77 to 2.88 Å. It was chosen for its initial-state shift.", "r²SCAN": 0.57, "HSE06": 0.58, "PBEsol": 0.53}, {"member": "Cd_Te(0)", "note": "The Te is on or near a site of its own, 2.4 Å from the nearest part of the defect, and has 4 Cd at 2.81 to 3.56 Å.", "r²SCAN": -0.2, "HSE06": -0.21, "PBEsol": -0.19}, {"member": "Te_Cd(0)", "note": "The Te is part of the defect itself, on no site of Te's own or sharing one, and has 3 Te at 2.94 Å. Another Te shifts the other way, by -0.60 eV in r²SCAN.", "r²SCAN": 0.62, "HSE06": 0.76, "PBEsol": 0.46}, {"member": "Te_i(0)", "note": "The Te is part of the defect itself, on no site of Te's own or sharing one, and has 1 Te at 2.75 Å and 2 Cd at 2.77 to 2.87 Å.", "r²SCAN": -0.23, "HSE06": -0.21, "PBEsol": -0.26}, {"member": "v_Cd(-2)", "note": "The Te is on or near a site of its own, 2.6 Å from the nearest part of the defect, and has 3 Cd at 2.78 Å.", "r²SCAN": -0.97, "HSE06": -1.0, "PBEsol": -0.88}, {"member": "v_Cd–v_Cd(-2)", "note": "The Te is on or near a site of its own, 2.1 Å from the nearest part of the defect, and has 1 Te at 2.81 Å and 2 Cd at 2.89 Å. Another Te shifts the other way, by -1.04 eV in r²SCAN. With the hole the lowest empty level lies only 0.16 eV in r²SCAN and 0.14 eV in PBEsol above the highest filled one, at this k-point, and the far atoms feel only part of the charge that they do of a hole in the perfect crystal (71% in PBEsol). So some charge may have fallen towards that hole, or another final state may lie close by, and this shift is less sure.", "r²SCAN": 0.04, "HSE06": 0.08, "PBEsol": -0.02}, {"member": "v_Cd–v_Te(+2)", "note": "The Te is on or near a site of its own, 2.2 Å from the nearest part of the defect, and has 1 Te at 2.81 Å and 2 Cd at 2.86 to 2.91 Å. With the hole the lowest empty level lies only 0.20 eV in r²SCAN and 0.17 eV in PBEsol above the highest filled one, at this k-point, and the far atoms feel only part of the charge that they do of a hole in the perfect crystal (71% in PBEsol). So some charge may have fallen towards that hole, or another final state may lie close by, and this shift is less sure.", "r²SCAN": 0.87, "HSE06": 0.95, "PBEsol": 0.76}, {"member": "v_Cd–v_Te(0)", "note": "The Te is on or near a site of its own, 2.5 Å from the nearest part of the defect, and has 3 Cd at 2.77 to 2.79 Å.", "r²SCAN": -0.51, "HSE06": -0.54, "PBEsol": -0.46}, {"member": "v_Te(+2)", "note": "The Te is on or near a site of its own, 4.7 Å from the nearest part of the defect, and has 4 Cd at 2.76 to 2.88 Å. It was chosen for its initial-state shift.", "r²SCAN": 0.59, "HSE06": 0.6, "PBEsol": 0.55}, {"member": "v_Te(0)", "note": "The Te is on or near a site of its own, 4.5 Å from the nearest part of the defect, and has 4 Cd at 2.81 to 2.99 Å. It was chosen for its initial-state shift. Another Te's initial-state shift in r²SCAN is the other way, +0.16 eV against this one's -0.19.", "r²SCAN": -0.23, "HSE06": -0.24, "PBEsol": -0.2}, {"member": "v_Te–v_Te(+2)", "note": "The Te is on or near a site of its own, 4.6 Å from the nearest part of the defect, and has 4 Cd at 2.78 to 2.92 Å. It was chosen for its initial-state shift.", "r²SCAN": 0.76, "HSE06": 0.78, "PBEsol": 0.7}, {"member": "v_Te–v_Te(0)", "note": "The Te is on or near a site of its own, 4.5 Å from the nearest part of the defect, and has 4 Cd at 2.81 to 2.99 Å. It was chosen for its initial-state shift.", "r²SCAN": -0.22, "HSE06": -0.22, "PBEsol": -0.19}], "agreement": {"margin": 0.1, "all methods": {"on_each_member's_sign": {"agree": 11, "disagree": 0, "too_close_to_tell": 1}, "on_each_pair's_order": {"agree": 55, "disagree": 0, "too_close_to_tell": 11}}, "HSE06 against r²SCAN": {"on_each_member's_sign": {"agree": 11, "disagree": 0, "too_close_to_tell": 1}, "on_each_pair's_order": {"agree": 56, "disagree": 0, "too_close_to_tell": 10}, "mean_difference": 0.02, "mean_absolute_difference_as_percent_of_the_mean_size": 6.9, "mean_absolute_difference_in_changes_between_members_as_percent_of_their_mean_size": 7.7}, "PBEsol against r²SCAN": {"on_each_member's_sign": {"agree": 11, "disagree": 0, "too_close_to_tell": 1}, "on_each_pair's_order": {"agree": 56, "disagree": 0, "too_close_to_tell": 10}, "mean_difference": -0.0242, "mean_absolute_difference_as_percent_of_the_mean_size": 12.2, "mean_absolute_difference_in_changes_between_members_as_percent_of_their_mean_size": 12.2}}}]}